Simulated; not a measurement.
{"material": "amorphous Si₇₀Sc₂₀Ti₁₀ oxide", "family": "silicate, aluminate and oxynitride glasses", "design": {"Al": 0, "Mg": 0, "Sr": 0, "La": 0, "Y": 0, "Sc": 20, "Ta": 0, "Ti": 10, "nitrogen": 0}, "nominal_atomic_percent": {"Si": 24.14, "Sc": 6.9, "Ti": 3.45, "O": 65.52}, "method": "One small cell of this glass, which a learned potential quenched from the melt. r²SCAN in the DFT code relaxed the atoms without spin, in a cell whose volume the potential had set, and HSE06 was run on the result. A gap lies between a cell's highest filled and lowest empty levels at Γ, so tail and defect states count. The formation energy is from the elements' crystals and O₂ and N₂ molecules, with no correction. The quench is many orders of magnitude faster than any real melt's, and the glass has no hydrogen or pores, so a deposited film may be denser or lighter. This composition may crystallise or unmix when it is really melted.", "check_against_measurements": "None of these values has been checked against measurements.", "atoms_in_the_cell": {"O": 53, "Sc": 6, "Si": 19, "Ti": 3}, "shows_crystalline_order": false, "formation_energy_ev_per_atom": -3.091, "r2scan_gap_ev": 3.259, "hse06_gap_ev": 4.572, "relaxation": {"converged": true, "steps": 10, "energy_change_ev": -0.125, "largest_force_left_ev_per_angstrom": 0.068}, "structure_from_the_learned_potential": {"cubic_cell_side_angstrom": 10.605, "positions_angstrom": {"O": [[6.201, 1.712, 9.027], [3.508, 4.491, 9.671], [7.959, 4.709, 3.562], [3.791, 4.827, 1.628], [2.571, 2.023, 5.664], [1.596, 6.189, 9.032], [9.709, 3.52, 5.101], [8.813, 7.895, 5.906], [2.886, 10.365, 1.395], [4.794, 2.916, 6.833], [6.213, 5.242, 7.922], [3.322, 2.364, 0.702], [9.959, 4.382, 7.557], [8.291, 1.987, 3.495], [5.343, 8.198, 1.447], [7.612, 3.652, 9.894], [9.205, 10.448, 1.391], [0.831, 9.078, 0.247], [0.148, 10.416, 8.772], [10.59, 1.815, 6.986], [3.153, 8.089, 0.102], [3.914, 6.467, 7.791], [7.008, 1.67, 1.014], [5.495, 7.244, 9.608], [8.794, 1.245, 9.704], [1.879, 8.201, 2.557], [2.257, 1.682, 3.043], [5.46, 5.475, 3.393], [10.117, 3.562, 2.521], [4.684, 10.455, 6.596], [2.678, 9.687, 8.146], [7.102, 9.843, 5.568], [7.178, 7.309, 3.059], [0.201, 9.777, 6.071], [9.695, 4.978, 0.389], [1.447, 4.186, 0.789], [8.105, 9.493, 7.917], [8.17, 2.45, 7.031], [4.998, 8.671, 4.073], [2.793, 6.07, 3.779], [0.464, 6.004, 2.504], [2.508, 4.266, 7.28], [0.909, 1.31, 0.712], [6.77, 9.975, 2.847], [8.331, 6.214, 9.39], [7.147, 5.42, 1.194], [0.223, 7.585, 7.479], [2.846, 1.724, 8.158], [4.633, 1.128, 4.128], [0.635, 7.409, 4.787], [3.717, 3.641, 4.002], [5.019, 9.816, 9.939], [6.302, 7.71, 7.05]], "Sc": [[1.543, 8.397, 8.941], [10.148, 5.964, 8.582], [4.418, 0.359, 8.49], [9.065, 0.559, 7.751], [1.475, 0.401, 7.125], [6.465, 3.353, 7.752]], "Si": [[10.43, 8.198, 5.995], [8.983, 3.448, 3.68], [1.435, 6.915, 3.46], [2.352, 1.295, 1.467], [3.027, 3.966, 0.518], [2.185, 8.923, 1.165], [7.557, 8.685, 6.639], [6.943, 5.717, 2.794], [8.105, 5.118, 10.528], [3.34, 2.089, 4.191], [3.212, 2.818, 7.007], [0.16, 4.699, 1.589], [9.649, 3.107, 6.654], [3.927, 5.03, 3.229], [5.543, 6.679, 8.074], [7.385, 2.012, 10.1], [4.82, 8.365, 10.544], [2.878, 5.373, 8.435], [6.065, 8.49, 2.852]], "Ti": [[10.344, 0.168, 10.57], [5.383, 10.237, 5.011], [7.883, 0.682, 2.27]]}}, "structure_relaxed_by_dft": {"cubic_cell_side_angstrom": 10.605, "positions_angstrom": {"O": [[6.243, 1.708, 9.021], [3.497, 4.485, 9.68], [7.98, 4.738, 3.535], [3.76, 4.831, 1.633], [2.573, 2.065, 5.656], [1.59, 6.184, 9.031], [9.712, 3.548, 5.098], [8.823, 7.939, 5.871], [2.898, 10.37, 1.451], [4.806, 2.83, 6.868], [6.191, 5.231, 7.94], [3.33, 2.354, 0.701], [9.99, 4.355, 7.554], [8.242, 2.016, 3.533], [5.351, 8.217, 1.424], [7.636, 3.652, 9.912], [9.193, 10.535, 1.436], [0.843, 9.115, 0.284], [0.106, 10.387, 8.783], [10.553, 1.792, 6.973], [3.151, 8.123, 0.089], [3.914, 6.48, 7.822], [6.997, 1.672, 1.028], [5.522, 7.269, 9.599], [8.812, 1.26, 9.744], [1.906, 8.179, 2.563], [2.257, 1.738, 3.044], [5.476, 5.507, 3.362], [10.115, 3.53, 2.521], [4.558, 10.328, 6.549], [2.636, 9.698, 8.189], [7.048, 9.846, 5.572], [7.199, 7.329, 3.041], [0.297, 9.745, 6.029], [9.696, 5.012, 0.424], [1.43, 4.127, 0.779], [8.094, 9.498, 7.896], [8.162, 2.465, 7.017], [4.984, 8.637, 4.04], [2.827, 6.068, 3.8], [0.52, 5.964, 2.507], [2.545, 4.27, 7.289], [0.932, 1.276, 0.716], [6.757, 9.976, 2.853], [8.366, 6.192, 9.362], [7.148, 5.45, 1.171], [0.204, 7.592, 7.475], [2.823, 1.706, 8.139], [4.609, 1.102, 4.136], [0.642, 7.378, 4.781], [3.792, 3.643, 4.008], [5.004, 9.842, 9.899], [6.314, 7.695, 7.039]], "Sc": [[1.501, 8.421, 8.941], [10.158, 5.944, 8.538], [4.411, 0.347, 8.421], [9.014, 0.579, 7.806], [1.441, 0.397, 7.142], [6.459, 3.351, 7.746]], "Si": [[10.446, 8.199, 5.984], [8.976, 3.455, 3.677], [1.461, 6.894, 3.465], [2.371, 1.298, 1.492], [3.015, 3.952, 0.519], [2.206, 8.929, 1.184], [7.551, 8.69, 6.619], [6.963, 5.74, 2.767], [8.123, 5.126, 10.523], [3.356, 2.104, 4.197], [3.215, 2.812, 7.013], [0.16, 4.675, 1.595], [9.641, 3.093, 6.644], [3.946, 5.036, 3.224], [5.55, 6.68, 8.073], [7.394, 2.022, 10.119], [4.823, 8.394, 10.515], [2.88, 5.382, 8.446], [6.067, 8.493, 2.838]], "Ti": [[10.341, 0.164, 0.002], [5.334, 10.195, 4.999], [7.838, 0.712, 2.309]]}}, "run_times": ["a learned potential's quench at 7 K/ps in LAMMPS, 4 melts to a run, 4 runs (400 to 403 atoms): 2,982 to 4,241 s each on 4 vCPUs (AMD EPYC, Intel Xeon).", "a learned potential's quench of 6 small cells in LAMMPS (81 atoms): 194 s on 4 vCPUs (AMD EPYC).", "r²SCAN relaxation, 6 runs (79 to 81 atoms): 46 to 138 s each on 16 vCPUs (Intel Xeon).", "r²SCAN single point, 6 runs (79 to 81 atoms): 8 to 16 s each on 16 vCPUs (Intel Xeon).", "HSE06 single point, 6 runs (79 to 81 atoms): 12 to 58 s each on 16 vCPUs (AMD EPYC, Intel Xeon)."]}